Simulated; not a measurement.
{"series": "Clusters of 5 atoms on bare monoclinic WO₃(001)", "what_changes": "the metal", "about": "These values are gathered from the members' own records, and the series may have further members that aren't given here. A pair of members is compared in the methods that have both. The methods disagree on it if two put it in opposite orders, each by more than any stated margin, and it's otherwise too close to tell if one is within that margin. Signs are counted likewise. A percentage is null where the mean size is within the margin. Agreement between methods doesn't show that they're right.", "quantities": [{"quantity": "heaped less flat, for the whole cluster (positive if flat is lower), in eV", "methods_and_checks": ["Slab DFT in our DFT code, on the lowest flat and heaped clusters that a search with learned potentials and DFT found. Each semilocal method relaxed those, and any hybrid's or VASP's values are single points. A positive binding is a gain. One that breaks or much stretches a bond of the slab counts as reacted, and is used only where no other was found, or where most clusters react. A cluster is heaped if an atom sits on top of others, or stands over 1.2 Å above one and clearly further from the slab, so an upright one counts. Any other is called flat, and can be tilted, puckered or even three-dimensional. Either may be a saddle. This method missed our own marks against measurements. In r²SCAN+rVV10, dimers' binding on metals had a median error of 47% (0.09 eV; always guessing the measured median gives 34%), too strong in 6 of 14, with the right sign in 10 of 11 changes over 0.1 eV. Lone atoms' binding, nearly all on metals, had a median error of 26% (0.53 eV; always guessing the measured median gives 15%), too strong in 21 of 26, with the right sign in 48 of 62 changes over 0.1 eV. Whether the flat cluster of six is the lower gave the observed wetting in 50 of 59 pairs, and wrongly said 'wets' in 9 and 'does not wet' in 0, while guessing that metals alone are wetted gets 50. No nitride, silica or passivated face was among these. The search can miss a form's lowest cluster, and the slab, its mesh or a sheet's cell can be too small. A search of twice the effort from another seed, on 25 random pairs whose surface mostly stays intact, ended over 0.1 eV lower for 8 of 129 structures and as much higher for 1 (by at most 1.2 eV, or 11% of that one's binding against free atoms). It found 6 forms that the first hadn't, and missed 3. With a denser mesh (and a metal one layer thicker) or a wider sheet, the binding per atom of 12 clusters of four against free atoms moved by at most 0.09 eV (2%). Heaped less flat moved by at most 0.11 eV (10% of its mean size), but for one case whose new search missed the lowest heap, by 2.0 eV."], "members": [{"member": "Co", "note": "Its flat form's atoms differ in height by 1.4 Å, so that form isn't a level layer. Its own record lists doubts.", "r²SCAN+rVV10": -0.14, "PBEsol": -0.55, "rev-vdW-DF2": -0.73}, {"member": "Cu", "note": "Its flat form's atoms differ in height by 1.4 Å, so that form isn't a level layer. Its own record lists doubts.", "r²SCAN+rVV10": -0.26, "PBEsol": -0.25, "rev-vdW-DF2": -0.38}, {"member": "Ir", "note": "Its flat form's atoms differ in height by 1.5 Å, so that form isn't a level layer. Its own record lists doubts.", "r²SCAN+rVV10": -1.16, "PBEsol": -1.53, "rev-vdW-DF2": -1.31}, {"member": "Mo", "note": "Its flat form's atoms differ in height by 1.6 Å, so that form isn't a level layer. Its own record lists doubts.", "r²SCAN+rVV10": -1.24, "PBEsol": -1.0, "rev-vdW-DF2": -1.08}, {"member": "Rh", "note": "Its flat form's atoms differ in height by 1.6 Å, so that form isn't a level layer. Its own record lists doubts.", "r²SCAN+rVV10": -1.5, "PBEsol": -1.73, "rev-vdW-DF2": -1.82}, {"member": "Ru", "note": "Its flat form's atoms differ in height by 1.7 Å, so that form isn't a level layer. Its own record lists doubts.", "r²SCAN+rVV10": -1.13, "PBEsol": -0.87, "rev-vdW-DF2": -1.06}, {"member": "W", "note": "Its flat form's atoms differ in height by 1.5 Å, so that form isn't a level layer. Its own record lists doubts.", "r²SCAN+rVV10": -1.75, "PBEsol": -1.82, "rev-vdW-DF2": -1.93}], "agreement": {"margin": 0.05, "all methods": {"on_each_member's_sign": {"agree": 7, "disagree": 0}, "on_each_pair's_order": {"agree": 17, "disagree": 2, "too_close_to_tell": 2}}, "PBEsol against r²SCAN+rVV10": {"on_each_member's_sign": {"agree": 7, "disagree": 0}, "on_each_pair's_order": {"agree": 18, "disagree": 2, "too_close_to_tell": 1}, "mean_difference": -0.0814, "mean_absolute_difference_as_percent_of_the_mean_size": 22.1, "mean_absolute_difference_in_changes_between_members_as_percent_of_their_mean_size": 46.8}, "rev-vdW-DF2 against r²SCAN+rVV10": {"on_each_member's_sign": {"agree": 7, "disagree": 0}, "on_each_pair's_order": {"agree": 17, "disagree": 2, "too_close_to_tell": 2}, "mean_difference": -0.161, "mean_absolute_difference_as_percent_of_the_mean_size": 22.1, "mean_absolute_difference_in_changes_between_members_as_percent_of_their_mean_size": 41.6}}}, {"quantity": "binding per atom, against lone adatoms, in eV", "methods_and_checks": ["Slab DFT in our DFT code, on the lowest flat and heaped clusters that a search with learned potentials and DFT found. Each semilocal method relaxed those, and any hybrid's or VASP's values are single points. A positive binding is a gain. One that breaks or much stretches a bond of the slab counts as reacted, and is used only where no other was found, or where most clusters react. A cluster is heaped if an atom sits on top of others, or stands over 1.2 Å above one and clearly further from the slab, so an upright one counts. Any other is called flat, and can be tilted, puckered or even three-dimensional. Either may be a saddle. This method missed our own marks against measurements. In r²SCAN+rVV10, dimers' binding on metals had a median error of 47% (0.09 eV; always guessing the measured median gives 34%), too strong in 6 of 14, with the right sign in 10 of 11 changes over 0.1 eV. Lone atoms' binding, nearly all on metals, had a median error of 26% (0.53 eV; always guessing the measured median gives 15%), too strong in 21 of 26, with the right sign in 48 of 62 changes over 0.1 eV. Whether the flat cluster of six is the lower gave the observed wetting in 50 of 59 pairs, and wrongly said 'wets' in 9 and 'does not wet' in 0, while guessing that metals alone are wetted gets 50. No nitride, silica or passivated face was among these. The search can miss a form's lowest cluster, and the slab, its mesh or a sheet's cell can be too small. A search of twice the effort from another seed, on 25 random pairs whose surface mostly stays intact, ended over 0.1 eV lower for 8 of 129 structures and as much higher for 1 (by at most 1.2 eV, or 11% of that one's binding against free atoms). It found 6 forms that the first hadn't, and missed 3. With a denser mesh (and a metal one layer thicker) or a wider sheet, the binding per atom of 12 clusters of four against free atoms moved by at most 0.09 eV (2%). Heaped less flat moved by at most 0.11 eV (10% of its mean size), but for one case whose new search missed the lowest heap, by 2.0 eV."], "members": [{"member": "Co", "note": "In r²SCAN+rVV10 the lone adatom has sunk into the surface, while 2 of the 5 atoms of the cluster that the energies use lie over 1.5 Å higher. So its bindings against lone adatoms include the cost of bringing those up, and don't say how atoms bind when they meet on top of the surface. Its flat form's atoms differ in height by 1.4 Å, so that form isn't a level layer. Its own record lists doubts.", "r²SCAN+rVV10": -0.61, "PBEsol": -0.04, "rev-vdW-DF2": 0.12}, {"member": "Cu", "note": "Its flat form's atoms differ in height by 1.4 Å, so that form isn't a level layer. Its own record lists doubts.", "r²SCAN+rVV10": -0.4, "PBEsol": -0.47, "rev-vdW-DF2": -0.45}, {"member": "Ir", "note": "Its flat form's atoms differ in height by 1.5 Å, so that form isn't a level layer. Its own record lists doubts.", "r²SCAN+rVV10": 1.29, "PBEsol": 1.25, "rev-vdW-DF2": 1.34}, {"member": "Mo", "note": "In r²SCAN+rVV10 the lone adatom has sunk into the surface, while 2 of the 5 atoms of the cluster that the energies use lie over 1.5 Å higher. So its bindings against lone adatoms include the cost of bringing those up, and don't say how atoms bind when they meet on top of the surface. Its flat form's atoms differ in height by 1.6 Å, so that form isn't a level layer. Its own record lists doubts.", "r²SCAN+rVV10": -0.32, "PBEsol": -0.46, "rev-vdW-DF2": -0.14}, {"member": "Rh", "note": "Its flat form's atoms differ in height by 1.6 Å, so that form isn't a level layer. Its own record lists doubts.", "r²SCAN+rVV10": 0.41, "PBEsol": 0.85, "rev-vdW-DF2": 0.88}, {"member": "Ru", "note": "Its flat form's atoms differ in height by 1.7 Å, so that form isn't a level layer. Its own record lists doubts.", "r²SCAN+rVV10": 0.92, "PBEsol": 1.18, "rev-vdW-DF2": 1.41}, {"member": "W", "note": "In r²SCAN+rVV10 the lone adatom has sunk into the surface, while 2 of the 5 atoms of the cluster that the energies use lie over 1.5 Å higher. So its bindings against lone adatoms include the cost of bringing those up, and don't say how atoms bind when they meet on top of the surface. Its flat form's atoms differ in height by 1.5 Å, so that form isn't a level layer. Its own record lists doubts.", "r²SCAN+rVV10": -0.41, "PBEsol": -0.47, "rev-vdW-DF2": -0.17}], "agreement": {"margin": 0.04, "all methods": {"on_each_member's_sign": {"agree": 6, "disagree": 1}, "on_each_pair's_order": {"agree": 14, "disagree": 4, "too_close_to_tell": 3}}, "PBEsol against r²SCAN+rVV10": {"on_each_member's_sign": {"agree": 6, "disagree": 0, "too_close_to_tell": 1}, "on_each_pair's_order": {"agree": 15, "disagree": 3, "too_close_to_tell": 3}, "mean_difference": 0.137, "mean_absolute_difference_as_percent_of_the_mean_size": 36.2, "mean_absolute_difference_in_changes_between_members_as_percent_of_their_mean_size": 37.8}, "rev-vdW-DF2 against r²SCAN+rVV10": {"on_each_member's_sign": {"agree": 6, "disagree": 1}, "on_each_pair's_order": {"agree": 15, "disagree": 4, "too_close_to_tell": 2}, "mean_difference": 0.301, "mean_absolute_difference_as_percent_of_the_mean_size": 50.7, "mean_absolute_difference_in_changes_between_members_as_percent_of_their_mean_size": 38.3}}}, {"quantity": "energy per atom over the bulk metal, in eV", "methods_and_checks": ["Slab DFT in our DFT code, on the lowest flat and heaped clusters that a search with learned potentials and DFT found. Each semilocal method relaxed those, and any hybrid's or VASP's values are single points. A positive binding is a gain. One that breaks or much stretches a bond of the slab counts as reacted, and is used only where no other was found, or where most clusters react. A cluster is heaped if an atom sits on top of others, or stands over 1.2 Å above one and clearly further from the slab, so an upright one counts. Any other is called flat, and can be tilted, puckered or even three-dimensional. Either may be a saddle. This method missed our own marks against measurements. In r²SCAN+rVV10, dimers' binding on metals had a median error of 47% (0.09 eV; always guessing the measured median gives 34%), too strong in 6 of 14, with the right sign in 10 of 11 changes over 0.1 eV. Lone atoms' binding, nearly all on metals, had a median error of 26% (0.53 eV; always guessing the measured median gives 15%), too strong in 21 of 26, with the right sign in 48 of 62 changes over 0.1 eV. Whether the flat cluster of six is the lower gave the observed wetting in 50 of 59 pairs, and wrongly said 'wets' in 9 and 'does not wet' in 0, while guessing that metals alone are wetted gets 50. No nitride, silica or passivated face was among these. The search can miss a form's lowest cluster, and the slab, its mesh or a sheet's cell can be too small. A search of twice the effort from another seed, on 25 random pairs whose surface mostly stays intact, ended over 0.1 eV lower for 8 of 129 structures and as much higher for 1 (by at most 1.2 eV, or 11% of that one's binding against free atoms). It found 6 forms that the first hadn't, and missed 3. With a denser mesh (and a metal one layer thicker) or a wider sheet, the binding per atom of 12 clusters of four against free atoms moved by at most 0.09 eV (2%). Heaped less flat moved by at most 0.11 eV (10% of its mean size), but for one case whose new search missed the lowest heap, by 2.0 eV."], "members": [{"member": "Co", "note": "Its flat form's atoms differ in height by 1.4 Å, so that form isn't a level layer. Its own record lists doubts.", "r²SCAN+rVV10": 1.27, "PBEsol": 1.42, "rev-vdW-DF2": 1.34}, {"member": "Cu", "note": "Its flat form's atoms differ in height by 1.4 Å, so that form isn't a level layer. Its own record lists doubts.", "r²SCAN+rVV10": 1.04, "PBEsol": 1.01, "rev-vdW-DF2": 0.91}, {"member": "Ir", "note": "Its flat form's atoms differ in height by 1.5 Å, so that form isn't a level layer. Its own record lists doubts.", "r²SCAN+rVV10": 2.47, "PBEsol": 2.37, "rev-vdW-DF2": 2.33}, {"member": "Mo", "note": "Its flat form's atoms differ in height by 1.6 Å, so that form isn't a level layer. Its own record lists doubts.", "r²SCAN+rVV10": 1.73, "PBEsol": 1.67, "rev-vdW-DF2": 1.65}, {"member": "Rh", "note": "Its flat form's atoms differ in height by 1.6 Å, so that form isn't a level layer. Its own record lists doubts.", "r²SCAN+rVV10": 1.89, "PBEsol": 1.91, "rev-vdW-DF2": 1.85}, {"member": "Ru", "note": "Its flat form's atoms differ in height by 1.7 Å, so that form isn't a level layer. Its own record lists doubts.", "r²SCAN+rVV10": 2.15, "PBEsol": 2.2, "rev-vdW-DF2": 2.15}, {"member": "W", "note": "Its flat form's atoms differ in height by 1.5 Å, so that form isn't a level layer. Its own record lists doubts.", "r²SCAN+rVV10": 2.24, "PBEsol": 2.07, "rev-vdW-DF2": 2.04}], "agreement": {"margin": 0.04, "all methods": {"on_each_member's_sign": {"agree": 7, "disagree": 0}, "on_each_pair's_order": {"agree": 20, "disagree": 1}}, "PBEsol against r²SCAN+rVV10": {"on_each_member's_sign": {"agree": 7, "disagree": 0}, "on_each_pair's_order": {"agree": 20, "disagree": 1}, "mean_difference": -0.02, "mean_absolute_difference_as_percent_of_the_mean_size": 4.5, "mean_absolute_difference_in_changes_between_members_as_percent_of_their_mean_size": 20.2}, "rev-vdW-DF2 against r²SCAN+rVV10": {"on_each_member's_sign": {"agree": 7, "disagree": 0}, "on_each_pair's_order": {"agree": 20, "disagree": 1}, "mean_difference": -0.0743, "mean_absolute_difference_as_percent_of_the_mean_size": 5.2, "mean_absolute_difference_in_changes_between_members_as_percent_of_their_mean_size": 17.7}}}]}